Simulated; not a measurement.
{"material": "Pm-3m VIr₃(110) on Imma Ca₃GeO(001)", "family": "metals on semiconductors and insulators", "design": {"substrate": "Ca3GeO", "film": "VIr3", "fit": 1}, "method": "One abrupt interface between two stoichiometric slabs in vacuum, at 0 K, with the film strained to the substrate. Indices are on the axes of each space group's standard setting. Each crystal was relaxed beforehand in r²SCAN+rVV10 in VASP. The learned potential PET-MAD ranked its faces and endings, and with D3 chose the arrangement, and but for magnetic metals and some other magnets set the film's thinning and inner displacements and each slab's far face, which DFT holds as they are. r²SCAN+rVV10 in our DFT code (PAW, 480 eV, dipole correction) relaxed up to 6 Å on each side of the interface, and the same atoms of each slab alone, for up to three pairs of endings. The values are those of the pair with the highest work of separation less the cost of its two cuts, which is the potential's less what the bare slabs gain in DFT. Band edges are those of the unstrained bulk crystals in HSE06, plus any spin–orbit shift from r²SCAN in VASP, lined up by the atoms' potentials in each slab's middle, and followed to the interface along any field there.", "check_against_measurements": {"summary": "The barriers were compared with published measurements on 249 pairs, whatever face was measured and with a pair's two barriers related by its measured gap, and were 0.45 eV off for electrons and 0.53 for holes (root mean square), with the largest misses on wide gaps. Their differences between two substrates under one metal beat predicting none, though for electrons only narrowly without the gaps of over 5 eV, but those between two metals on one substrate didn't: they were 0.44 eV off against 0.38, though 70% of those measured at 0.2 eV or more had the right sign. The works were compared with those of 62 pairs, mostly from liquid drops on ceramics or glass and then raised by 28% (the median by which the solid metals' calculated surface energies exceed their liquids' measured surface tensions), and were 0.76 J/m² too high on average, most of all on nitrides, SiC and diamond, and their differences were worse than predicting none (1.04 against 0.54 J/m²). The dipole is unchecked. Where two metals' barriers were calculated to differ by 0.65 eV or more, the measured difference was typically a third of that, so a ranking of metals is the calculation's, and may not hold in real contacts. The 25 electron barriers that were calculated at 0.6 eV or less, with 1.5 eV or more for holes, were 0.5 eV too low on average. About a fifth of the library was added after this comparison: most of its magnets, ordered alloys and semimetals, every crystal of over 24 atoms, and those with Pr, Nd or a noble gas. Eleven electron barriers with those metals, seven of them Cr's, were then 0.77 eV off, or 0.43 without Cr on BN, which was 2.2 eV too low. Three more were stopped unfinished.", "properties": {"electron barrier": {"bar": "missed, with an error in a change of substrate of 0.63 eV, against a bar of 0.40 and 1.31 for predicting no change", "least_change_taken_as_resolved": "0.65 eV"}, "hole barrier": {"bar": "missed, with an error in a change of substrate of 0.80 eV, against a bar of 0.40 and 1.71 for predicting no change", "least_change_taken_as_resolved": "0.8 eV"}}, "failed": {"a barrier's change between two metals on one substrate": "an error of 0.44 eV, against a bar of 0.40 and 0.38 for predicting no change", "work of separation": "an error in a change of 1.04 J/m², against a bar of 0.45 and 0.54 for predicting no change"}}, "known_limit": "Against measurements of liquid metals on crystals with a gap, this method's works of separation did worse than predicting no change. They are those of ideal, clean faces, and can be many times the measured ones, above all on diamond, SiC and nitrides. Our DFT code often warns that a k-mesh, which is shifted off Γ, lacks the crystal's symmetry. For 107 bulk crystals with that warning, the HSE06 gaps were within 0.1 eV of VASP's. Its effect on the slabs is untested.", "warnings": ["Nothing tests how far the two crystals would react in time, or whether this interface could be grown. Other faces, endings or oxygen contents can give very different values."], "caution": "Some of these results are doubtful; see the notes after them.", "substrate": {"formula": "Ca3GeO", "space_group": "Imma", "lattice_lengths_A": [6.639, 9.387, 6.67], "face": "(001)", "cells_in_the_ending": 1, "outer_planes_before_relaxing": "Ca₂, CaGe₂O₂ at 1.6 Å, Ca at 2.0 Å (the cut goes through a plane of Ca₄, and leaves it partly filled, with Ca₂)", "on_the_relaxed_bare_face": "each element's outermost atom lies at a depth of 0.0 Å for Ca, 1.2 Å for O and 1.4 Å for Ge", "hse06_gap_eV": 0.61, "r2scan_rvv10_gap_without_spin_orbit_coupling_eV": 0.4, "spin_orbit_coupling_included": true, "bare_ionisation_energy_eV": 1.96, "bare_electron_affinity_eV": 1.35}, "film": {"formula": "VIr3", "space_group": "Pm-3m", "lattice_lengths_A": [3.8, 3.8, 3.8], "face": "(110)", "cells_in_the_ending": 1, "outer_planes_before_relaxing": "Ir₂, VIr at 1.3 Å, Ir₂ at 2.7 Å", "on_the_relaxed_bare_face": "each element's outermost atom lies at a depth of 0.0 Å for Ir and 1.2 Å for V", "note": "The lattice lengths are the unstrained crystal's, and the bare levels the strained film's.", "bare_work_function_eV": 4.72}, "fit": "3 cells of VIr₃(110) on 1 of Ca₃GeO(001), with [1-11] along [100], in 62.3 Å² and 130 atoms; the film is strained by +0.9% and +0.9% in the plane and −0.2% along its normal", "values": {"electron_barrier_eV": 0.69, "hole_barrier_eV": -0.08, "work_of_separation_J_per_m2": 2.52, "shortest_distance_across_A": 2.64, "interface_dipole_eV": 2.67}, "standard_errors": {"electron_barrier_eV": 0.2, "hole_barrier_eV": 0.2, "interface_dipole_eV": 0.2}, "definitions": {"electron_barrier_eV": "The substrate's conduction edge less the Fermi level.", "hole_barrier_eV": "The Fermi level less the substrate's valence edge.", "work_of_separation_J_per_m2": "The energy to part the interface into two relaxed slabs, with the film still strained.", "shortest_distance_across_A": "The shortest distance between an atom of the substrate and one of the film.", "interface_dipole_eV": "How far joining raises the film's levels against the substrate's, from where a common vacuum level puts them.", "standard_errors": "Rough allowances for tied endings, a field in a slab, charge in r²SCAN's bands or a semimetal's gap on the k-mesh. They aren't statistical, and leave out the method's own error."}, "search": ["the learned potential PET-MAD, with D3's dispersion, relaxed 32 placings of 2 pairs of endings, and has a work of separation of 2.74 J/m² for this one", "Ca₃GeO ends, before relaxing and in one cell of its face, in Ca₂, CaGe₂O₂ at 1.6 Å, Ca at 2.0 Å (the cut goes through a plane of Ca₄, and leaves it partly filled, with Ca₂)", "VIr₃ ends, before relaxing and in one cell of its face, in Ir₂, VIr at 1.3 Å, Ir₂ at 2.7 Å"], "other_endings": ["in the same DFT with VIr₃ ending in VIr, Ir₂ at 1.3 Å, VIr at 2.7 Å, which ranks 0.64 J/m² behind: electron barrier 0.71 eV, hole barrier −0.10 eV, dipole +2.26 eV and work of separation 1.87 J/m², with a bare work function of 4.32 eV for VIr₃ and V–O nearest across (its joined cell's furthest atom, of Ca, moved 1.02 Å; less sure, for charge in r²SCAN's own bands and a negative barrier)"], "bonding": "shortest distance across 2.64 Å (Ir–Ge, the film's atom first); contacts within 1.17 times their covalent radii and 0.7 Å of both atoms' shortest: Ir–Ge 6.4 per nm² at 2.64–2.83 Å, Ir–Ca 27.3 per nm² at 2.65–3.32 Å, V–Ca 3.2 per nm² at 3.01–3.41 Å", "structure": {"cell_A": [[6.639, 0.0, 0.0], [0.0, 9.387, 0.0], [0.0, 0.0, 50.4]], "symbols": "Ca Ca Ca Ge O O Ge Ca Ca Ca Ca Ca Ca Ge O O Ge Ca Ca Ca Ca Ca Ca Ge O O Ge Ca Ca Ca Ca Ca Ca Ge O O Ge Ca Ca Ca Ca Ca Ca Ge O O Ge Ca Ca Ca Ca Ca Ca Ge O O Ge Ca Ca Ca Ca Ca Ca Ge O O Ge Ca Ca Ca V Ir Ir Ir V Ir Ir Ir V Ir Ir Ir V Ir Ir Ir V Ir Ir Ir V Ir Ir Ir V Ir Ir Ir V Ir Ir Ir V Ir Ir Ir V Ir Ir Ir V Ir Ir Ir V Ir Ir Ir V Ir Ir Ir V Ir Ir Ir V Ir Ir Ir", "substrate_atoms": 70, "positions_from_the_learned_potential_A": [[4.46, 4.69, 7.43], [4.46, 0.01, 7.43], [0.17, 7.04, 8.46], [3.39, 2.35, 8.77], [6.44, 4.72, 8.63], [6.44, 9.36, 8.63], [3.42, 7.04, 8.84], [0.06, 2.35, 8.71], [1.78, 9.32, 10.12], [1.78, 4.76, 10.12], [5.14, 4.85, 10.52], [5.14, 9.23, 10.52], [3.33, 2.35, 11.77], [0.08, 7.04, 11.98], [3.33, 0.01, 12.01], [3.33, 4.68, 12.01], [0.03, 2.35, 11.98], [3.24, 7.04, 12.19], [4.98, 4.49, 13.65], [4.98, 0.21, 13.65], [1.66, 0.21, 13.65], [1.66, 4.49, 13.65], [0.0, 7.04, 15.03], [3.32, 2.35, 15.31], [0.0, 4.69, 15.31], [0.0, 0.0, 15.31], [3.32, 7.04, 15.32], [0.0, 2.35, 15.6], [1.66, 9.18, 16.98], [1.66, 4.9, 16.98], [4.98, 4.9, 16.98], [4.98, 9.18, 16.98], [3.32, 2.35, 18.36], [0.0, 7.04, 18.64], [3.32, 0.0, 18.65], [3.32, 4.69, 18.65], [0.0, 2.35, 18.66], [3.32, 7.04, 18.94], [4.98, 4.49, 20.32], [4.98, 0.21, 20.32], [1.66, 0.21, 20.32], [1.66, 4.49, 20.32], [0.0, 7.04, 21.7], [3.32, 2.35, 21.98], [0.0, 4.69, 21.98], [0.0, 0.0, 21.98], [3.32, 7.04, 21.99], [0.0, 2.35, 22.27], [1.66, 9.18, 23.65], [1.66, 4.9, 23.65], [4.98, 4.9, 23.65], [4.98, 9.18, 23.65], [3.23, 2.34, 25.11], [0.01, 7.04, 25.3], [3.35, 9.38, 25.32], [3.36, 4.7, 25.34], [0.09, 2.35, 25.26], [3.31, 7.04, 25.66], [5.29, 4.52, 26.68], [5.24, 0.2, 26.72], [1.78, 0.05, 27.27], [1.79, 4.54, 27.28], [0.16, 7.03, 28.93], [3.26, 2.26, 28.72], [6.54, 4.65, 28.53], [6.55, 0.01, 28.51], [3.19, 7.02, 28.72], [0.19, 2.35, 29.18], [4.48, 4.59, 29.51], [4.58, 9.22, 29.62], [0.25, 7.29, 42.89], [4.68, 8.86, 42.97], [2.45, 8.08, 41.86], [0.25, 0.25, 41.86], [4.67, 8.86, 40.43], [0.25, 7.29, 40.44], [0.25, 0.25, 39.11], [2.46, 8.08, 39.11], [0.25, 7.29, 37.77], [4.68, 8.86, 37.77], [2.46, 8.08, 36.43], [0.25, 0.25, 36.43], [4.67, 8.86, 35.08], [0.25, 7.29, 35.1], [0.23, 0.26, 33.76], [2.45, 8.05, 33.74], [0.26, 7.25, 32.36], [4.63, 8.92, 32.49], [2.35, 7.97, 31.04], [0.33, 0.16, 31.18], [2.46, 1.03, 42.89], [0.25, 2.6, 42.97], [4.66, 1.82, 41.86], [2.47, 3.38, 41.86], [0.25, 2.6, 40.43], [2.46, 1.04, 40.44], [2.46, 3.38, 39.11], [4.68, 1.82, 39.11], [2.46, 1.03, 37.77], [0.25, 2.6, 37.77], [4.68, 1.82, 36.43], [2.46, 3.38, 36.43], [0.25, 2.58, 35.05], [2.46, 1.03, 35.09], [2.46, 3.37, 33.75], [4.69, 1.83, 33.78], [2.46, 1.02, 32.33], [0.24, 2.58, 32.44], [4.61, 2.0, 31.16], [2.39, 3.27, 31.06], [4.67, 4.16, 42.89], [2.46, 5.73, 42.97], [0.24, 4.95, 41.86], [4.68, 6.51, 41.86], [2.46, 5.73, 40.43], [4.67, 4.16, 40.44], [4.67, 6.51, 39.11], [0.25, 4.95, 39.11], [4.67, 4.16, 37.77], [2.46, 5.73, 37.77], [0.25, 4.95, 36.43], [4.68, 6.51, 36.43], [2.47, 5.72, 35.03], [4.68, 4.18, 35.1], [4.67, 6.54, 33.77], [0.26, 4.94, 33.74], [4.69, 4.2, 32.47], [2.5, 5.67, 32.4], [0.21, 4.95, 31.14], [4.71, 6.65, 31.14]], "relaxed_positions_A": [[4.46, 4.69, 7.43], [4.46, 0.01, 7.43], [0.17, 7.04, 8.46], [3.39, 2.35, 8.77], [6.44, 4.72, 8.63], [6.44, 9.36, 8.63], [3.42, 7.04, 8.84], [0.06, 2.35, 8.71], [1.78, 9.32, 10.12], [1.78, 4.76, 10.12], [5.14, 4.85, 10.52], [5.14, 9.23, 10.52], [3.33, 2.35, 11.77], [0.08, 7.04, 11.98], [3.33, 0.01, 12.01], [3.33, 4.68, 12.01], [0.03, 2.35, 11.98], [3.24, 7.04, 12.19], [4.98, 4.49, 13.65], [4.98, 0.21, 13.65], [1.66, 0.21, 13.65], [1.66, 4.49, 13.65], [0.0, 7.04, 15.03], [3.32, 2.35, 15.31], [0.0, 4.69, 15.31], [0.0, 0.0, 15.31], [3.32, 7.04, 15.32], [0.0, 2.35, 15.6], [1.66, 9.18, 16.98], [1.66, 4.9, 16.98], [4.98, 4.9, 16.98], [4.98, 9.18, 16.98], [3.32, 2.35, 18.36], [0.0, 7.04, 18.64], [3.32, 0.0, 18.65], [3.32, 4.69, 18.65], [0.0, 2.35, 18.66], [3.32, 7.04, 18.94], [4.98, 4.49, 20.32], [4.98, 0.21, 20.32], [1.66, 0.21, 20.32], [1.66, 4.49, 20.32], [0.0, 7.04, 21.7], [3.32, 2.35, 21.98], [0.0, 4.69, 21.98], [0.0, 0.0, 21.98], [3.32, 7.04, 21.99], [0.0, 2.35, 22.27], [1.66, 9.18, 23.65], [1.66, 4.9, 23.65], [4.98, 4.9, 23.65], [4.98, 9.18, 23.65], [3.24, 2.34, 25.1], [0.03, 7.04, 25.33], [3.36, 9.38, 25.34], [3.37, 4.7, 25.34], [0.11, 2.33, 25.27], [3.32, 7.04, 25.64], [5.32, 4.53, 26.66], [5.25, 0.19, 26.74], [1.77, 0.04, 27.26], [1.8, 4.54, 27.27], [0.16, 7.02, 28.92], [3.26, 2.23, 28.78], [6.55, 4.65, 28.52], [6.54, 0.0, 28.54], [3.19, 6.98, 28.77], [0.2, 2.35, 29.17], [4.5, 4.57, 29.51], [4.55, 9.21, 29.66], [0.24, 7.29, 42.91], [4.67, 8.86, 43.0], [2.44, 8.08, 41.89], [0.24, 0.25, 41.89], [4.66, 8.86, 40.46], [0.24, 7.29, 40.46], [0.24, 0.26, 39.14], [2.45, 8.08, 39.14], [0.24, 7.29, 37.79], [4.67, 8.86, 37.79], [2.45, 8.08, 36.45], [0.24, 0.25, 36.45], [4.65, 8.88, 35.08], [0.24, 7.29, 35.14], [0.23, 0.26, 33.78], [2.45, 8.06, 33.78], [0.22, 7.25, 32.33], [4.64, 8.91, 32.53], [2.34, 7.95, 31.08], [0.33, 0.19, 31.19], [2.45, 1.04, 42.91], [0.24, 2.6, 43.0], [4.65, 1.82, 41.89], [2.46, 3.38, 41.89], [0.24, 2.6, 40.46], [2.45, 1.04, 40.46], [2.45, 3.38, 39.14], [4.67, 1.82, 39.14], [2.45, 1.04, 37.79], [0.24, 2.6, 37.79], [4.67, 1.82, 36.45], [2.45, 3.38, 36.45], [0.24, 2.59, 35.07], [2.45, 1.03, 35.14], [2.46, 3.37, 33.79], [4.67, 1.83, 33.82], [2.44, 1.0, 32.34], [0.23, 2.59, 32.48], [4.64, 2.02, 31.18], [2.38, 3.28, 31.09], [4.66, 4.16, 42.91], [2.45, 5.73, 43.0], [0.23, 4.95, 41.89], [4.67, 6.51, 41.89], [2.45, 5.73, 40.46], [4.66, 4.17, 40.46], [4.66, 6.51, 39.14], [0.24, 4.95, 39.14], [4.67, 4.16, 37.79], [2.45, 5.73, 37.79], [0.24, 4.95, 36.45], [4.67, 6.51, 36.45], [2.47, 5.72, 35.05], [4.67, 4.18, 35.14], [4.67, 6.52, 33.8], [0.24, 4.95, 33.77], [4.69, 4.21, 32.49], [2.49, 5.68, 32.46], [0.21, 4.95, 31.18], [4.68, 6.64, 31.16]], "largest_force_eV_per_A": 0.024}, "notes_on_the_results": {"warnings": ["Ca₃GeO's bare levels, and so the dipole, are those of its partly filled plane, and may be far from a real surface's. So may the line-up, where the crystals hardly bond.", "The Fermi level has reached r²SCAN's own valence band, whose carriers hold it back, so the barriers are less sure. The edges are read just behind the relaxed atoms.", "A negative barrier's size isn't reliable, since the edges were corrected after the charge had settled, and the k-mesh misses the band's extremum. It means that there is little or no barrier, and that the other is about the gap."]}, "run_times": ["structure search with the learned potential PET-MAD and D3 (130 atoms): 181 s on 16 vCPUs (Intel Xeon).", "r²SCAN+rVV10 potentials and edges of a bulk crystal in our DFT code (10 atoms): 11 s on 16 vCPUs (AMD EPYC).", "HSE06 band edges of a bulk crystal in our DFT code (10 atoms): 8 s on 16 vCPUs (AMD EPYC).", "r²SCAN+rVV10 relaxation of a slab in our DFT code, 4 runs (60 to 130 atoms): 73 to 862 s each on 16 vCPUs (Intel Xeon).", "r²SCAN+rVV10 single point of a slab in our DFT code, 2 runs (130 atoms): 222 to 342 s each on 60 vCPUs (AMD EPYC).", "r²SCAN+rVV10 relaxation of a slab in our DFT code (70 atoms): 204 s on 16 vCPUs (AMD EPYC).", "r²SCAN+rVV10 single point of a slab in our DFT code (70 atoms): 378 s on 16 vCPUs (AMD EPYC).", "r²SCAN+rVV10 single point of a slab in our DFT code, 2 runs (60 atoms): 131 to 162 s each on 16 vCPUs (Intel Xeon)."]}